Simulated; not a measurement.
{"series": "Reactions with SiH2I2 in the gas: exchange of ligands, by its Si–I, at a precursor's CH3", "what_changes": "the precursor, which may be a fragment of one or the product of its earlier exchanges, and may never have been made", "about": "These values are gathered from the members' own records, and the series may have further members that aren't given here. A pair of members is compared in the methods that have both. The methods disagree on it if two put it in opposite orders, each by more than any stated margin, and it's otherwise too close to tell if one is within that margin. Signs are counted likewise. A percentage is null where the mean size is within the margin. Agreement between methods doesn't show that they're right.", "quantities": [{"quantity": "the reaction's enthalpy at 298 K, in kJ/mol", "methods_and_checks": ["Single points in def2-TZVPD in PySCF, on ωB97X-D3(BJ) structures (or in a few cases ωB97X-V's) that the learned potential OrbMol-v2 proposed, with harmonic thermal terms. Each is one reaction of free molecules in the gas, which was listed by rule, and the pair may react faster in another way. Against measurements on small molecules, ωB97M-V missed three of our five marks. Its reaction enthalpies are off by 7 kJ/mol on average (8%) in 27 cases with no transition metal, which passed, and by 20 (24%) in 14 with one, which missed. Its 16 rates of abstraction are off threefold on average, which passed. Its 12 other rates are off twentyfold, and their changes between like cases by 106%, which missed. The worst are its only two of transition metals: Ti(NMe2)4 with NH3 is ten million times too slow, for no known reason, and Fe(CO)4 with H2, which changes spin, 20,000 times too fast. Its 20 activation energies are off by 7 kJ/mol (42%), which missed. In that order CCSD(T), which lacks that Ti case, is off by 6%, 16%, elevenfold, eightfold and 21%. Four more cases have no calculated rate. Nearly all the rates are of silanes and germanes, and none is of Mo, W, Ru, Rh or Ir, nor of an exchange between centres, a silylation, an addition to an oxo or a transfer of O."], "members": [{"member": "Al(CH3)2Cl + SiH2I2 → Al(CH3)ClI + SiH2ICH3", "ωB97M-V": -72.4, "PW6B95-D3(BJ)": -70.8, "PBE0-D3(BJ)": -71.7, "r²SCAN-D4": -72.9}, {"member": "AlH(CH3)2 + SiH2I2 → AlH(CH3)I + SiH2ICH3", "ωB97M-V": -85.8, "PW6B95-D3(BJ)": -83.7, "PBE0-D3(BJ)": -85.0, "r²SCAN-D4": -86.0}, {"member": "Ga(CH3)3 + SiH2I2 → Ga(CH3)2I + SiH2ICH3", "ωB97M-V": -88.8, "PW6B95-D3(BJ)": -88.3, "PBE0-D3(BJ)": -88.6, "r²SCAN-D4": -90.2}, {"member": "In(CH3)3 + SiH2I2 → In(CH3)2I + SiH2ICH3", "ωB97M-V": -114.2, "PW6B95-D3(BJ)": -114.6, "PBE0-D3(BJ)": -114.5, "r²SCAN-D4": -117.6}, {"member": "Pt(CH3)2(cod) + SiH2I2 → Pt(CH3)(cod)I + SiH2ICH3 (cod is 1,5-cyclooctadiene, C8H12)", "note": "Its own record has doubts.", "ωB97M-V": -84.9, "PW6B95-D3(BJ)": -85.5, "PBE0-D3(BJ)": -83.7, "r²SCAN-D4": -79.6}, {"member": "Pt(MeCp)(CH3)3 + SiH2I2 → Pt(MeCp)(CH3)2I + SiH2ICH3 (MeCp is methylcyclopentadienyl, C6H7)", "note": "Its own record has doubts.", "ωB97M-V": -48.7, "PW6B95-D3(BJ)": -49.0, "PBE0-D3(BJ)": -47.8, "r²SCAN-D4": -45.1}, {"member": "Ti(CH3)Cl3 + SiH2I2 → TiCl3I + SiH2ICH3", "ωB97M-V": -64.8, "PW6B95-D3(BJ)": -76.0, "PBE0-D3(BJ)": -75.0, "r²SCAN-D4": -83.3}], "agreement": {"margin": 4.0, "all methods": {"on_each_member's_sign": {"agree": 7, "disagree": 0}, "on_each_pair's_order": {"agree": 15, "disagree": 1, "too_close_to_tell": 5}}, "PW6B95-D3(BJ) against ωB97M-V": {"on_each_member's_sign": {"agree": 7, "disagree": 0}, "on_each_pair's_order": {"agree": 17, "disagree": 1, "too_close_to_tell": 3}, "mean_difference": -1.19, "mean_absolute_difference_as_percent_of_the_mean_size": 3.0, "mean_absolute_difference_in_changes_between_members_as_percent_of_their_mean_size": 17.5}, "PBE0-D3(BJ) against ωB97M-V": {"on_each_member's_sign": {"agree": 7, "disagree": 0}, "on_each_pair's_order": {"agree": 17, "disagree": 0, "too_close_to_tell": 4}, "mean_difference": -0.957, "mean_absolute_difference_as_percent_of_the_mean_size": 2.6, "mean_absolute_difference_in_changes_between_members_as_percent_of_their_mean_size": 14.4}, "r²SCAN-D4 against ωB97M-V": {"on_each_member's_sign": {"agree": 7, "disagree": 0}, "on_each_pair's_order": {"agree": 15, "disagree": 1, "too_close_to_tell": 5}, "mean_difference": -2.16, "mean_absolute_difference_as_percent_of_the_mean_size": 5.9, "mean_absolute_difference_in_changes_between_members_as_percent_of_their_mean_size": 33.6}}}, {"quantity": "the enthalpy of the fastest path's highest saddle over the free reactants at 298 K, in kJ/mol", "methods_and_checks": ["Single points in def2-TZVPD in PySCF, on ωB97X-D3(BJ) structures (or in a few cases ωB97X-V's) that the learned potential OrbMol-v2 proposed, with harmonic thermal terms. Each is one reaction of free molecules in the gas, which was listed by rule, and the pair may react faster in another way. Against measurements on small molecules, ωB97M-V missed three of our five marks. Its reaction enthalpies are off by 7 kJ/mol on average (8%) in 27 cases with no transition metal, which passed, and by 20 (24%) in 14 with one, which missed. Its 16 rates of abstraction are off threefold on average, which passed. Its 12 other rates are off twentyfold, and their changes between like cases by 106%, which missed. The worst are its only two of transition metals: Ti(NMe2)4 with NH3 is ten million times too slow, for no known reason, and Fe(CO)4 with H2, which changes spin, 20,000 times too fast. Its 20 activation energies are off by 7 kJ/mol (42%), which missed. In that order CCSD(T), which lacks that Ti case, is off by 6%, 16%, elevenfold, eightfold and 21%. Four more cases have no calculated rate. Nearly all the rates are of silanes and germanes, and none is of Mo, W, Ru, Rh or Ir, nor of an exchange between centres, a silylation, an addition to an oxo or a transfer of O."], "members": [{"member": "Al(CH3)2Cl + SiH2I2 → Al(CH3)ClI + SiH2ICH3", "ωB97M-V": 81.8, "PW6B95-D3(BJ)": 66.1, "PBE0-D3(BJ)": 67.4, "r²SCAN-D4": 74.8}, {"member": "AlH(CH3)2 + SiH2I2 → AlH(CH3)I + SiH2ICH3", "ωB97M-V": 72.9, "PW6B95-D3(BJ)": 58.8, "PBE0-D3(BJ)": 58.0, "r²SCAN-D4": 64.7}, {"member": "Ga(CH3)3 + SiH2I2 → Ga(CH3)2I + SiH2ICH3", "ωB97M-V": 87.2, "PW6B95-D3(BJ)": 78.4, "PBE0-D3(BJ)": 75.3, "r²SCAN-D4": 79.6}, {"member": "In(CH3)3 + SiH2I2 → In(CH3)2I + SiH2ICH3", "ωB97M-V": 64.3, "PW6B95-D3(BJ)": 56.9, "PBE0-D3(BJ)": 54.4, "r²SCAN-D4": 57.0}, {"member": "Pt(CH3)2(cod) + SiH2I2 → Pt(CH3)(cod)I + SiH2ICH3 (cod is 1,5-cyclooctadiene, C8H12)", "note": "Its own record has doubts.", "ωB97M-V": 86.1, "PW6B95-D3(BJ)": 69.2, "PBE0-D3(BJ)": 76.7, "r²SCAN-D4": 86.2}, {"member": "Pt(MeCp)(CH3)3 + SiH2I2 → Pt(MeCp)(CH3)2I + SiH2ICH3 (MeCp is methylcyclopentadienyl, C6H7)", "note": "Its own record has doubts.", "ωB97M-V": 141.2, "PW6B95-D3(BJ)": 123.6, "PBE0-D3(BJ)": 117.4, "r²SCAN-D4": 123.9}, {"member": "Ti(CH3)Cl3 + SiH2I2 → TiCl3I + SiH2ICH3", "ωB97M-V": 118.4, "PW6B95-D3(BJ)": 82.5, "PBE0-D3(BJ)": 88.3, "r²SCAN-D4": 97.6}], "agreement": {"margin": 4.0, "all methods": {"on_each_member's_sign": {"agree": 7, "disagree": 0}, "on_each_pair's_order": {"agree": 18, "disagree": 1, "too_close_to_tell": 2}}, "PW6B95-D3(BJ) against ωB97M-V": {"on_each_member's_sign": {"agree": 7, "disagree": 0}, "on_each_pair's_order": {"agree": 18, "disagree": 0, "too_close_to_tell": 3}, "mean_difference": -16.6, "mean_absolute_difference_as_percent_of_the_mean_size": 17.9, "mean_absolute_difference_in_changes_between_members_as_percent_of_their_mean_size": 32.4}, "PBE0-D3(BJ) against ωB97M-V": {"on_each_member's_sign": {"agree": 7, "disagree": 0}, "on_each_pair's_order": {"agree": 19, "disagree": 0, "too_close_to_tell": 2}, "mean_difference": -16.3, "mean_absolute_difference_as_percent_of_the_mean_size": 17.5, "mean_absolute_difference_in_changes_between_members_as_percent_of_their_mean_size": 28.4}, "r²SCAN-D4 against ωB97M-V": {"on_each_member's_sign": {"agree": 7, "disagree": 0}, "on_each_pair's_order": {"agree": 20, "disagree": 0, "too_close_to_tell": 1}, "mean_difference": -9.73, "mean_absolute_difference_as_percent_of_the_mean_size": 10.5, "mean_absolute_difference_in_changes_between_members_as_percent_of_their_mean_size": 25.7}}}]}